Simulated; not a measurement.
{"series": "Adsorption of H on the hydroxylated (100) faces of Si and Ge", "what_changes": "the share of Ge", "about": "These values are gathered from the members' own records, and the series may have further members that aren't given here. A pair of members is compared in the methods that have both. The methods disagree on it if two put it in opposite orders, each by more than any stated margin, and it's otherwise too close to tell if one is within that margin. Signs are counted likewise. A percentage is null where the mean size is within the margin. Agreement between methods doesn't show that they're right.", "quantities": [{"quantity": "adsorption energy, in eV", "methods_and_checks": ["Plane-wave PAW DFT, with one adsorbate in a periodic slab's cell. A learned potential proposed the poses, r²SCAN+rVV10 relaxed the best, and the other functionals took its lowest structure, which they relaxed again on metals and left as it was elsewhere, so another form may be lower in them. Each value is for the lowest structure found in which the adsorbate stays whole, counted from the clean slab and the free adsorbate, and is negative for binding. A member that reacted in every start, or in effect in its lowest structure, is missing. Reactions weren't searched for and no barrier was calculated, so a member with no remark on a lower product may be only metastable too. Members can also differ in their cell, as each one's coverage shows, and unlike surfaces in their slab's thickness and in how fully they're ended."], "members": [{"member": "Si(100)-(2×1), with one OH and one H on each dimer, and every OH on the same side of the row", "note": "0.8 per nm²; H bonded to the surface's Si at 1.49 Å, with 1 Si–Si bond of the slab opened, in effect an addition, in which a Si–Si bond has opened and an H of the slab has moved to another atom; counted from a metastable form of the clean slab; its class is unchecked against measurements", "r²SCAN+rVV10": -1.3, "rev-vdW-DF2": -1.33, "RPBE-D3": -1.25, "HSE06-D3": -1.22, "ωB97M-V": -1.25}, {"member": "Si₀.₅Ge₀.₅(100), with OH on each dimer's Si and H on its Ge, on alternate sides of the row", "note": "0.8 per nm²; H bonded to the surface's Si at 1.50 Å, with 1 Ge–Si bond of the slab opened; its class is unchecked against measurements", "r²SCAN+rVV10": -1.53, "rev-vdW-DF2": -1.59, "RPBE-D3": -1.52, "HSE06-D3": -1.44, "ωB97M-V": -1.56}, {"member": "Ge(100)-(2×1), with one OH and one H on each dimer, and every OH on the same side of the row", "note": "0.8 per nm²; H bonded to the surface's Ge at 1.53 Å, with 1 Ge–Ge bond of the slab opened; the search also met a lower product of a reaction, at -1.89 eV in r²SCAN+rVV10; its class is unchecked against measurements", "r²SCAN+rVV10": -1.5, "rev-vdW-DF2": -1.61, "RPBE-D3": -1.53, "HSE06-D3": -1.4, "ωB97M-V": -1.51}], "agreement": {"margin": 0.05, "all methods": {"on_each_member's_sign": {"agree": 3, "disagree": 0}, "on_each_pair's_order": {"agree": 2, "disagree": 0, "too_close_to_tell": 1}}, "rev-vdW-DF2 against r²SCAN+rVV10": {"on_each_member's_sign": {"agree": 3, "disagree": 0}, "on_each_pair's_order": {"agree": 2, "disagree": 0, "too_close_to_tell": 1}, "mean_difference": -0.0667, "mean_absolute_difference_as_percent_of_the_mean_size": 4.6, "mean_absolute_difference_in_changes_between_members_as_percent_of_their_mean_size": 34.8}, "RPBE-D3 against r²SCAN+rVV10": {"on_each_member's_sign": {"agree": 3, "disagree": 0}, "on_each_pair's_order": {"agree": 2, "disagree": 0, "too_close_to_tell": 1}, "mean_difference": 0.01, "mean_absolute_difference_as_percent_of_the_mean_size": 2.1, "mean_absolute_difference_in_changes_between_members_as_percent_of_their_mean_size": 34.8}, "HSE06-D3 against r²SCAN+rVV10": {"on_each_member's_sign": {"agree": 3, "disagree": 0}, "on_each_pair's_order": {"agree": 2, "disagree": 0, "too_close_to_tell": 1}, "mean_difference": 0.09, "mean_absolute_difference_as_percent_of_the_mean_size": 6.2, "mean_absolute_difference_in_changes_between_members_as_percent_of_their_mean_size": 8.7}, "ωB97M-V against r²SCAN+rVV10": {"on_each_member's_sign": {"agree": 3, "disagree": 0}, "on_each_pair's_order": {"agree": 2, "disagree": 0, "too_close_to_tell": 1}, "mean_difference": 0.00333, "mean_absolute_difference_as_percent_of_the_mean_size": 2.1, "mean_absolute_difference_in_changes_between_members_as_percent_of_their_mean_size": 34.8}}}]}